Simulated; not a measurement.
{"series": "Local modes of C_Al–H_i in α-Al₂O₃, by charge", "what_changes": "the charge", "about": "These values are gathered from the members' own records, and the series may have further members that aren't given here. A pair of members is compared in the methods that have both. The methods disagree on it if two put it in opposite orders, each by more than any stated margin, and it's otherwise too close to tell if one is within that margin. Signs are counted likewise. A percentage is null where the mean size is within the margin. Agreement between methods doesn't show that they're right.", "quantities": [{"quantity": "the harmonic wavenumber of the highest local vibrational mode of the defect's light atoms and their neighbours, in cm⁻¹", "methods_and_checks": ["Plane-wave PAW DFT in VASP, by finite displacements, in cells of 64 to 224 sites. Each method relaxes the defect itself, on one fixed lattice. A mode counts as local only outside the host's phonon bands, so a defect with none may still vibrate faster than one whose mode lies in a gap between them. Another method's value is for the mode that is highest in r²SCAN, though it may not be that method's own highest. It's r²SCAN's value times their ratio, which may be from a smaller cell or fewer k-points. A small v is a vacancy. For modes of H, r²SCAN passed a check against 43 measured lines, mostly stretches, in Si, Ge, III–V and II–VI compounds and oxides. Taking the anharmonic fundamental where one is given, it was 3.3% off on average and 12% at worst, and its changes between defects in one host were 15% off, with the right sign in all 61 that were over 3%. Ten of those stretches have only a harmonic value, which was 5% too high on average. With the same anharmonic shifts, HSE06 was about 4% off (mostly too high), PBEsol 6% (mostly too low) and RPBE 3%."], "members": [{"member": "0", "note": "In r²SCAN it lies 318% above the host's phonon bands. The light atom with the largest share is H (93%), which is nearest to C at 1.04 Å.", "r²SCAN": 3669.0, "HSE06": 3662.0, "PBEsol": 3505.0, "RPBE": 3599.0}, {"member": "+2", "note": "In r²SCAN it lies 229% above the host's phonon bands. The light atom with the largest share is H (94%), which is nearest to O at 1.01 Å. It's sensitive to the cell's size.", "r²SCAN": 2884.0, "PBEsol": 2534.0, "RPBE": 2730.0}], "agreement": {"margin": 10.0, "all methods": {"on_each_member's_sign": {"agree": 2, "disagree": 0}, "on_each_pair's_order": {"agree": 1, "disagree": 0}}, "PBEsol against r²SCAN": {"on_each_member's_sign": {"agree": 2, "disagree": 0}, "on_each_pair's_order": {"agree": 1, "disagree": 0}, "mean_difference": -257.0, "mean_absolute_difference_as_percent_of_the_mean_size": 7.8, "mean_absolute_difference_in_changes_between_members_as_percent_of_their_mean_size": 23.7}, "RPBE against r²SCAN": {"on_each_member's_sign": {"agree": 2, "disagree": 0}, "on_each_pair's_order": {"agree": 1, "disagree": 0}, "mean_difference": -112.0, "mean_absolute_difference_as_percent_of_the_mean_size": 3.4, "mean_absolute_difference_in_changes_between_members_as_percent_of_their_mean_size": 10.7}}}]}